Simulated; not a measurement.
{"subject": "a clean grain boundary", "material": "TaN (WC type)", "boundary": "(22-43) twin boundary", "method": "Plane-wave PAW DFT in our DFT code, at 0 K, without vibrations or spin–orbit coupling. The cell is a periodic bicrystal of 84 atoms, with two equivalent boundaries about 13 Å apart. r²SCAN relaxed its atoms (to 0.01 eV/Å, from a shaken start in place of the program's test for saddles) and its third vector, with the other two held at r²SCAN's bulk lattice. The boundary's energy is the bicrystal's excess over the perfect crystal, on the same k-points in the plane. The work of separation is the energy to part one boundary into two faces in the same repeat, so it has no plastic work and no larger reconstruction. The faces are as the cut leaves them, and may keep part of the boundary. r²SCAN relaxed the faces on a coarser mesh, and their energy is on the bicrystal's. The values in PBEsol and RPBE are single points on r²SCAN's structures, scaled evenly to each method's own bulk volume. The bicrystal's mesh has 90 k-points, a Gaussian smearing of 0.15 eV is extrapolated to none, and the smooth cutoff's middle is 510 eV in r²SCAN, 480 eV in PBEsol and 480 eV in RPBE. The search for lower electronic states was on for these energies.", "search": "Potentials only proposed the structures. 4,523 trials, many with annealing, varied the grains' slide and the boundary's number of atoms, in repeats of up to 2 coincidence cells, at the crystal's own composition. Most ran on the learned potential NEP89, and the learned potential PET-MAD ranked the best. The first two searches, which were independent, did not end on the same energy. r²SCAN relaxed 5 candidates, and this is the lowest that ended soundly, or the simplest within 0.003 J/m² plus 0.7% of it. The cut is the weakest that the potential found among 64 flat and wavy ones, with the two weakest compared in r²SCAN.", "lab_check": "Our energies of conducting compounds' boundaries have no lab check, as we found no usable measurement.", "our_tests": "These are of samples from all our crystals. Of 62 boundaries searched again, about three times as long and from other seeds, 4 fell by 3 to 5% in energy and no other by over 1%. In 30, grains 1.7 times as thick changed the energy by 1.3% on average (at most 6.5%), and the excess volume by 0.03 Å (10% of its mean). Relaxing 13 again, with no symmetry and the program's own tolerances and test for saddles, left 12 within 0.5%, while one grain of the other transformed. On six, VASP's r²SCAN was within 3% of our DFT code's in the work of separation, and in the energy within 4%, or 0.003 J/m² for a twin of 0.02.", "doubts": ["Its work of separation is an upper bound, as a larger repeat or a further search may find a weaker cut."], "geometry": {"relation": "The upper grain is the lower one turned by 180° about the boundary's normal.", "disorientation_deg": 93, "lower_grain's_directions": {"x": "[1-100]", "y": "[11-2-4]"}, "r²SCAN_lattice_constants_A": [2.937, 2.937, 2.885], "in_series": ["twins by 180° on planes through [1-100], at 105° (twice the plane's angle to (0001))", "twins by 180° about the boundary's normal"]}, "boundary_energy_J_m2": {"r²SCAN": 3.346, "PBEsol": 3.47, "RPBE": 2.839}, "r²SCAN_plain_faces": {"about": "r²SCAN relaxed the perfect crystal's slab, 14 Å thick or more and in its smallest repeat, at the flat cut on this plane that the potential found weakest. Where the grains' planes differ, it's the mean of their two slabs. The work to those faces is the work of that cleaving less the boundary's energy.", "work_of_cleaving_the_perfect_crystal_J_m2": 6.94, "work_of_separation_to_those_faces_J_m2": 3.59}, "r²SCAN_form": {"about": "A bond joins unlike atoms within 2.78 Å, so any between like atoms go uncounted. An atom is disturbed if its nearest shells, of twelve or more atoms, lie, as a root mean square, over a tenth of the shortest bond from their places in either grain. A hole's radius is the distance from its middle to the nearest nucleus. Counts are for one boundary.", "excess_volume_A3_per_A2": 0.8, "repeat_in_coincidence_cells": 1, "repeat's_area_A2": 36.9, "the_boundary's_plane_is": "no mirror or glide plane", "disturbed_atoms_per_nm2": 54.2, "net_bonds_missing_per_nm2": 24.4, "bonds_cut_in_separation_per_nm2": 19.0, "shortest_distances_A": {"bicrystal": {"N–N": 2.71, "N–Ta": 2.03, "Ta–Ta": 2.67}, "bulk": {"N–N": 2.88, "N–Ta": 2.23, "Ta–Ta": 2.88}}, "roomiest_hole's_radius_A": {"bicrystal": 2.23, "bulk": 1.84}}, "r²SCAN_sites": {"about": "The 12 most disturbed of the boundary's unlike sites, and then the bulk's.", "columns": ["element", "height_over_the_boundary_A", "in_each_repeat", "bonds", "shortest_bond_A", "mean_bond_A", "voronoi_volume_A3", "bader_charge_e", "moment_muB"], "rows": [["Ta", 0.43, 1, 4, 2.08, 2.19, 14.6, 1.44, 0.04], ["Ta", -0.18, 1, 4, 2.03, 2.2, 13.2, 1.55, 0.02], ["N", 0.96, 1, 5, 2.1, 2.18, 12.4, -1.74, 0.0], ["N", -1.12, 1, 5, 2.09, 2.12, 10.8, -1.7, 0.0], ["Ta", -1.06, 1, 5, 2.17, 2.26, 13.7, 1.71, 0.0], ["N", -1.37, 1, 6, 2.17, 2.39, 13.9, -1.66, 0.01], ["N", 0.58, 1, 4, 2.03, 2.14, 13.9, -1.63, 0.01], ["Ta", -1.92, 1, 5, 2.11, 2.25, 12.0, 1.43, 0.02], ["N", -2.26, 1, 5, 2.11, 2.21, 12.4, -1.61, 0.0], ["N", 2.28, 1, 5, 2.08, 2.14, 11.2, -1.68, 0.01], ["Ta", 2.46, 1, 6, 2.05, 2.19, 10.9, 2.06, 0.19], ["Ta", 0.74, 1, 5, 2.09, 2.2, 12.5, 1.59, 0.01], ["Ta", "bulk", null, 6, 2.23, 2.23, 10.8, 1.66, 0.0], ["N", "bulk", null, 6, 2.23, 2.23, 10.8, -1.66, 0.0]]}, "r²SCAN_other_forms": [{"repeat_in_coincidence_cells": 1, "boundary_energy_J_m2": 3.549, "excess_volume_A3_per_A2": 0.82}, {"repeat_in_coincidence_cells": 1, "boundary_energy_J_m2": 3.595, "excess_volume_A3_per_A2": 0.84}], "r²SCAN_structure": {"about": "The relaxed bicrystal, in Cartesian Å. One boundary lies at z = 13.05, and the other at about 0.", "cell": [[5.086, 0.0, 0.0], [2.543, 7.259, 0.0], [0.0, 0.0, 26.102]], "atoms": ["Ta 2.16 3.34 0.43", "N 6.30 5.19 0.58", "Ta 2.94 0.17 0.74", "N 3.81 2.16 0.96", "N 3.85 6.39 1.64", "Ta 0.42 1.14 1.85", "N 1.24 3.08 2.28", "Ta 5.47 5.11 2.46", "N 6.35 7.16 2.75", "Ta 2.98 2.04 3.02", "N 3.85 4.04 3.41", "Ta 2.98 6.07 3.60", "N 1.28 0.85 3.92", "Ta 5.51 2.89 4.23", "N 6.37 4.94 4.48", "Ta 5.51 6.97 4.78", "N 3.82 1.75 5.08", "Ta 2.98 3.79 5.38", "N 3.82 5.83 5.66", "Ta 0.43 0.60 5.96", "N 1.28 2.64 6.26", "Ta 5.52 4.68 6.55", "N 6.36 6.73 6.82", "Ta 2.97 1.50 7.13", "N 3.82 3.54 7.43", "Ta 2.97 5.57 7.71", "N 1.26 0.36 7.99", "Ta 5.52 2.40 8.30", "N 6.37 4.43 8.58", "Ta 5.51 6.46 8.87", "N 3.80 1.26 9.17", "Ta 2.99 3.32 9.53", "N 3.82 5.33 9.79", "Ta 0.36 0.10 10.03", "N 1.28 2.21 10.25", "Ta 5.54 4.18 10.64", "N 6.37 6.25 10.79", "Ta 2.81 0.96 11.13", "N 3.94 3.16 11.68", "N 3.73 7.12 11.93", "Ta 2.92 5.11 11.99", "Ta 4.82 1.08 12.87", "Ta 5.47 3.91 13.48", "N 1.33 2.07 13.63", "Ta 4.69 7.09 13.79", "N 3.82 5.10 14.02", "N 3.78 0.87 14.70", "Ta 7.21 6.11 14.90", "N 6.39 4.18 15.33", "Ta 2.16 2.15 15.51", "N 1.28 0.09 15.80", "Ta 4.65 5.21 16.07", "N 3.78 3.22 16.46", "Ta 4.65 1.19 16.65", "N 6.35 6.41 16.97", "Ta 2.12 4.37 17.28", "N 1.26 2.32 17.53", "Ta 2.12 0.29 17.83", "N 3.81 5.51 18.13", "Ta 4.65 3.46 18.43", "N 3.81 1.42 18.71", "Ta 7.20 6.65 19.01", "N 6.35 4.62 19.31", "Ta 2.11 2.57 19.60", "N 1.27 0.53 19.87", "Ta 4.66 5.75 20.18", "N 3.81 3.72 20.48", "Ta 4.66 1.69 20.76", "N 6.36 6.90 21.04", "Ta 2.10 4.86 21.35", "N 1.25 2.83 21.63", "Ta 2.12 0.80 21.92", "N 3.83 6.00 22.23", "Ta 4.63 3.94 22.58", "N 3.81 1.93 22.84", "Ta 7.27 7.16 23.08", "N 6.35 5.05 23.30", "Ta 2.09 3.07 23.69", "N 1.26 1.01 23.84", "Ta 4.82 6.29 24.18", "N 3.69 4.10 24.73", "N 3.90 0.14 24.98", "Ta 4.71 2.15 25.04", "Ta 2.81 6.18 25.92"]}, "notes_on_the_results": {"doubts": ["In r²SCAN the bicrystal is spin-polarised.", "In r²SCAN, PBEsol and RPBE the cleaved cell is spin-polarised."]}, "run_times": ["search for the boundary's low forms, on the learned potential NEP89 (in LAMMPS) and the learned potential PET-MAD, 4 runs: 915 to 1,234 s each on 16 vCPUs (AMD EPYC, Intel Xeon).", "r²SCAN relaxation of the bulk, in our DFT code (2 atoms): 33 s on 16 vCPUs (AMD EPYC).", "r²SCAN relaxation of one form of the boundary, with single points of it and of the perfect crystal, in our DFT code, 4 runs (84 atoms): 660 to 1,183 s each on 16 vCPUs (AMD EPYC, Intel Xeon).", "r²SCAN relaxation of one form of the boundary, with single points of it and of the perfect crystal, in our DFT code (168 atoms): 3,251 s on 32 vCPUs (Intel Xeon).", "r²SCAN single points of the bicrystal and the perfect crystal, in our DFT code, in which at least one calculation stopped for want of memory, 2 runs: 1,557 to 2,218 s each on 16 vCPUs (AMD EPYC, Intel Xeon).", "r²SCAN single points of the bicrystal and the perfect crystal, in our DFT code (84 atoms): 110 s on one H100.", "search for the weakest cut, on the learned potential PET-MAD (84 atoms): 79 s on 16 vCPUs (AMD EPYC).", "r²SCAN relaxation and single point of the cleaved cell, in our DFT code, in which at least one calculation stopped for want of memory, 2 runs (84 atoms): 1,244 to 1,622 s each on 16 vCPUs (Intel Xeon 6975P-C, Intel Xeon Platinum 8488C).", "r²SCAN relaxation and single point of the cleaved cell, in our DFT code (84 atoms): 9,392 s on 32 vCPUs (AMD EPYC).", "r²SCAN relaxation and single point of the cleaved cell, in our DFT code (84 atoms): 477 s on one H100.", "PBEsol relaxation of the bulk, in our DFT code (2 atoms): 27 s on 16 vCPUs (AMD EPYC).", "PBEsol single points of the bicrystal and the perfect crystal, in our DFT code (84 atoms): 1,752 s on 16 vCPUs (AMD EPYC 9755).", "PBEsol single point of the cleaved cell, in our DFT code, in which at least one calculation stopped for want of memory (84 atoms): 627 s on 16 vCPUs (AMD EPYC).", "PBEsol single point of the cleaved cell, in our DFT code (84 atoms): 539 s on 32 vCPUs (AMD EPYC).", "RPBE relaxation of the bulk, in our DFT code (2 atoms): 26 s on 16 vCPUs (AMD EPYC).", "RPBE single points of the bicrystal and the perfect crystal, in our DFT code (84 atoms): 2,228 s on 16 vCPUs (Intel Xeon).", "RPBE single point of the cleaved cell, in our DFT code, in which at least one calculation stopped for want of memory: 962 s on 16 vCPUs (AMD EPYC).", "RPBE single point of the cleaved cell, in our DFT code (84 atoms): 1,948 s on 32 vCPUs (AMD EPYC 9755).", "r²SCAN single points of the bicrystal and the perfect crystal, in our DFT code (84 atoms): 2,020 s on 32 vCPUs (AMD EPYC).", "r²SCAN single points of the bicrystal and the perfect crystal, in our DFT code (84 atoms): 4,586 s on 16 vCPUs (Intel Xeon).", "search for the perfect crystal's weakest flat cut, on the learned potential PET-MAD (48 atoms): 22 s on 8 vCPUs (AMD EPYC).", "r²SCAN relaxation and single point of the cleaved cell, in our DFT code (48 atoms): 3,493 s on 16 vCPUs (Intel Xeon)."]}